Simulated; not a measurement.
{"title": "C (adatom) + As (top layer) → C (top layer) + As (adatom), on Si(001)-2×1, with its top layer of As, with its path", "sort": "an adatom's exchange into the top layer", "series": [{"series": "an adatom's exchange into the top layer, as the top layers change (dopant: C; crystal: Si; face: (001)-2×1; cover: none)", "what_changes": "the top layers", "here": "with its top layer of As"}, {"series": "an adatom's exchange into the top layer, as the dopant changes (crystal: Si; face: (001)-2×1; cover: none; top layers: with its top layer of As)", "what_changes": "the dopant", "here": "C"}], "method": "The structures were to be converged with r²SCAN+rVV10 on a slab, in the DFT code, after any search for them with a learned potential.", "no_result": "One of the step's two ends is no minimum in DFT, and relaxed to another site.", "run_times": ["relaxations with the learned potential PET-MAD and D3(BJ), 5 runs (145 atoms): 98 to 252 s each on 8 vCPUs (AMD EPYC, Intel Xeon).", "r²SCAN+rVV10 relaxation, with the learned potential PET-MAD choosing the steps, 5 runs (145 atoms): 116 to 612 s each on 16 vCPUs (AMD EPYC).", "r²SCAN+rVV10 single point, with a search for lower electronic states, 16 runs (145 atoms): 226 to 617 s each on 16 vCPUs (AMD EPYC).", "search for the step's paths with the learned potential PET-MAD and D3(BJ) (145 atoms): 2,232 s on 16 vCPUs (Intel Xeon).", "r²SCAN+rVV10 search for saddles and their ends in the DFT code, with the learned potential PET-MAD choosing the steps, 2 runs (145 atoms): 3,143 to 11,689 s each on 16 vCPUs (AMD EPYC)."]}